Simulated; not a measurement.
{"material": "P2₁2₁2 Pd₇Se₄(010) on Fdd2 PtF₄(110)", "family": "metals on semiconductors and insulators", "design": {"substrate": "PtF4", "film": "Pd7Se4", "fit": 1}, "method": "One abrupt interface between two stoichiometric slabs in vacuum, at 0 K, with the film strained to the substrate. Indices are on the axes of each space group's standard setting. Each crystal was relaxed beforehand in r²SCAN+rVV10 in VASP. The learned potential PET-MAD ranked its faces and endings, and with D3 chose the arrangement, and but for magnetic metals and some other magnets set the film's thinning and inner displacements and each slab's far face, which DFT holds as they are. r²SCAN+rVV10 in our DFT code (PAW, 480 eV, dipole correction) relaxed up to 6 Å on each side of the interface, and the same atoms of each slab alone, for up to three pairs of endings. The values are those of the pair with the highest work of separation less the cost of its two cuts, which is the potential's less what the bare slabs gain in DFT. Band edges are those of the unstrained bulk crystals in HSE06, plus any spin–orbit shift from r²SCAN in VASP, lined up by the atoms' potentials in each slab's middle, and followed to the interface along any field there.", "check_against_measurements": {"summary": "The barriers were compared with published measurements on 249 pairs, whatever face was measured and with a pair's two barriers related by its measured gap, and were 0.45 eV off for electrons and 0.53 for holes (root mean square), with the largest misses on wide gaps. Their differences between two substrates under one metal beat predicting none, though for electrons only narrowly without the gaps of over 5 eV, but those between two metals on one substrate didn't: they were 0.44 eV off against 0.38, though 70% of those measured at 0.2 eV or more had the right sign. The works were compared with those of 62 pairs, mostly from liquid drops on ceramics or glass and then raised by 28% (the median by which the solid metals' calculated surface energies exceed their liquids' measured surface tensions), and were 0.76 J/m² too high on average, most of all on nitrides, SiC and diamond, and their differences were worse than predicting none (1.04 against 0.54 J/m²). The dipole is unchecked. Where two metals' barriers were calculated to differ by 0.65 eV or more, the measured difference was typically a third of that, so a ranking of metals is the calculation's, and may not hold in real contacts. The 25 electron barriers that were calculated at 0.6 eV or less, with 1.5 eV or more for holes, were 0.5 eV too low on average. About a fifth of the library was added after this comparison: most of its magnets, ordered alloys and semimetals, every crystal of over 24 atoms, and those with Pr, Nd or a noble gas. Eleven electron barriers with those metals, seven of them Cr's, were then 0.77 eV off, or 0.43 without Cr on BN, which was 2.2 eV too low. Three more were stopped unfinished.", "properties": {"electron barrier": {"bar": "missed, with an error in a change of substrate of 0.63 eV, against a bar of 0.40 and 1.31 for predicting no change", "least_change_taken_as_resolved": "0.65 eV"}, "hole barrier": {"bar": "missed, with an error in a change of substrate of 0.80 eV, against a bar of 0.40 and 1.71 for predicting no change", "least_change_taken_as_resolved": "0.8 eV"}}, "failed": {"a barrier's change between two metals on one substrate": "an error of 0.44 eV, against a bar of 0.40 and 0.38 for predicting no change", "work of separation": "an error in a change of 1.04 J/m², against a bar of 0.45 and 0.54 for predicting no change"}}, "known_limit": "Against measurements of liquid metals on crystals with a gap, this method's works of separation did worse than predicting no change. They are those of ideal, clean faces, and can be many times the measured ones, above all on diamond, SiC and nitrides.", "warnings": ["Nothing tests how far the two crystals would react in time, or whether this interface could be grown. Other faces, endings or oxygen contents can give very different values."], "caution": "Some of these results are doubtful; see the notes after them.", "substrate": {"formula": "PtF4", "space_group": "Fdd2", "lattice_lengths_A": [9.236, 9.595, 5.534], "face": "(110)", "cells_in_the_ending": 1, "outer_planes_before_relaxing": "F, F at 0.6 Å, Pt₂F₂ at 1.8 Å, F₂ at 2.2 Å (the cut goes through a plane of F₂, and leaves it partly filled, with F)", "on_the_relaxed_bare_face": "each element's outermost atom lies at a depth of 0.0 Å for F and 1.9 Å for Pt", "hse06_gap_eV": 3.3, "r2scan_rvv10_gap_without_spin_orbit_coupling_eV": 1.82, "spin_orbit_coupling_included": true, "bare_ionisation_energy_eV": 9.97, "bare_electron_affinity_eV": 6.66}, "film": {"formula": "Pd7Se4", "space_group": "P2_12_12", "lattice_lengths_A": [6.988, 10.298, 5.315], "face": "(010)", "cells_in_the_ending": 1, "outer_planes_before_relaxing": "Pd, Pd at 0.5 Å, PdSe₂ at 1.4 Å, Pd at 2.2 Å", "on_the_relaxed_bare_face": "each element's outermost atom lies at a depth of 0.0 Å for Se and 0.1 Å for Pd", "note": "The lattice lengths are the unstrained crystal's, and the bare levels the strained film's.", "bare_work_function_eV": 4.97}, "fit": "1 cell of Pd₇Se₄(010) on 1 of PtF₄(110), with [001] along [001], in 36.8 Å² and 93 atoms; the film is strained by +4.1% and −4.7% in the plane and −0.3% along its normal", "values": {"electron_barrier_eV": 0.85, "hole_barrier_eV": 2.45, "work_of_separation_J_per_m2": 1.63, "shortest_distance_across_A": 2.19, "interface_dipole_eV": -2.54}, "standard_errors": {"electron_barrier_eV": 0.09, "hole_barrier_eV": 0.09, "interface_dipole_eV": 0.09}, "definitions": {"electron_barrier_eV": "The substrate's conduction edge less the Fermi level.", "hole_barrier_eV": "The Fermi level less the substrate's valence edge.", "work_of_separation_J_per_m2": "The energy to part the interface into two relaxed slabs, with the film still strained.", "shortest_distance_across_A": "The shortest distance between an atom of the substrate and one of the film.", "interface_dipole_eV": "How far joining raises the film's levels against the substrate's, from where a common vacuum level puts them.", "standard_errors": "Rough allowances for tied endings, a field in a slab, charge in r²SCAN's bands or a semimetal's gap on the k-mesh. They aren't statistical, and leave out the method's own error."}, "search": ["the learned potential PET-MAD, with D3's dispersion, relaxed 64 placings of 2 pairs of endings, and has a work of separation of 1.80 J/m² for this one", "PtF₄ ends, before relaxing and in one cell of its face, in F, F at 0.6 Å, Pt₂F₂ at 1.8 Å, F₂ at 2.2 Å (the cut goes through a plane of F₂, and leaves it partly filled, with F)", "Pd₇Se₄ ends, before relaxing and in one cell of its face, in Pd, Pd at 0.5 Å, PdSe₂ at 1.4 Å, Pd at 2.2 Å", "Pd₇Se₄ is chiral, and the search may have laid it in either hand"], "other_endings": ["in the same DFT with Pd₇Se₄ ending in PdSe, PdSe at 0.6 Å, Pd at 1.5 Å, Pd at 2.0 Å, which ranks 0.49 J/m² behind: electron barrier 1.13 eV, hole barrier 2.18 eV, dipole −2.58 eV and work of separation 1.15 J/m², with a bare work function of 5.21 eV for Pd₇Se₄ and Pd–F nearest across (its joined cell's furthest atom, of F, moved 0.73 Å; less sure, for a field in a slab and states deep in a bare slab's gap)"], "bonding": "shortest distance across 2.19 Å (Pd–F, the film's atom first); contacts within 1.17 times their covalent radii and 0.7 Å of both atoms' shortest: Pd–F 10.9 per nm² at 2.19–2.28 Å, Pd–Pt 2.7 per nm² at 2.58 Å", "structure": {"cell_A": [[5.534, 0.0, 0.0], [0.0, 6.659, 0.0], [0.0, 0.0, 50.4]], "symbols": "F F F F Pt Pt F F F F F F F F Pt Pt F F F F F F F F Pt Pt F F F F F F F F Pt Pt F F F F F F F F Pt Pt F F F F F F F F Pt Pt F F F F Se Pd Pd Se Pd Pd Pd Se Se Pd Pd Se Pd Pd Se Pd Pd Pd Se Se Pd Pd Se Pd Pd Se Pd Pd Pd Se Se Pd Pd", "substrate_atoms": 60, "positions_from_the_learned_potential_A": [[4.12, 5.76, 7.57], [3.24, 2.82, 7.64], [5.43, 0.72, 9.25], [2.69, 0.7, 9.18], [2.77, 2.65, 9.41], [4.16, 6.0, 9.43], [2.7, 4.6, 9.61], [5.44, 4.63, 9.62], [3.84, 2.45, 10.95], [1.38, 2.5, 10.95], [4.1, 6.28, 11.44], [1.27, 6.31, 11.51], [2.65, 4.17, 12.66], [5.44, 4.18, 12.6], [5.51, 6.12, 12.86], [1.39, 2.81, 12.88], [5.44, 1.42, 13.09], [2.66, 1.46, 13.17], [1.25, 5.94, 14.25], [4.03, 5.94, 14.26], [1.26, 3.15, 14.81], [4.01, 3.16, 14.82], [5.4, 0.99, 15.94], [2.65, 1.0, 15.94], [2.74, 2.95, 16.2], [4.12, 6.28, 16.2], [2.65, 4.9, 16.46], [5.4, 4.91, 16.46], [4.01, 2.74, 17.58], [1.26, 2.74, 17.59], [4.03, 6.61, 18.14], [1.25, 6.62, 18.15], [2.63, 4.44, 19.26], [5.41, 4.45, 19.27], [5.5, 6.4, 19.53], [1.35, 3.08, 19.53], [5.41, 1.7, 19.78], [2.63, 1.71, 19.79], [1.25, 6.19, 20.9], [4.03, 6.2, 20.91], [1.26, 3.41, 21.47], [4.01, 3.41, 21.48], [5.43, 1.22, 22.63], [2.66, 1.26, 22.6], [2.74, 3.21, 22.85], [4.14, 6.53, 22.84], [2.66, 5.16, 23.13], [5.43, 5.2, 23.14], [3.99, 3.04, 24.25], [1.29, 3.02, 24.28], [4.04, 0.2, 24.79], [1.36, 0.13, 25.22], [2.73, 4.73, 26.26], [5.35, 4.66, 26.13], [5.28, 6.64, 26.34], [1.36, 3.33, 26.23], [5.36, 1.99, 26.51], [2.69, 1.97, 26.59], [0.78, 6.52, 27.99], [1.36, 3.58, 28.2], [5.1, 2.76, 42.83], [3.38, 1.04, 42.49], [3.42, 4.37, 42.15], [1.62, 6.04, 42.24], [1.42, 2.53, 41.29], [5.38, 0.35, 40.8], [1.68, 4.96, 39.93], [4.3, 4.98, 39.94], [3.35, 1.63, 39.98], [5.31, 2.9, 39.09], [1.53, 0.77, 38.61], [1.64, 3.74, 37.69], [3.38, 5.49, 37.63], [3.46, 2.16, 37.17], [5.21, 0.41, 37.09], [5.31, 4.09, 36.19], [1.52, 6.24, 35.67], [5.19, 1.63, 34.83], [2.58, 1.63, 34.83], [3.46, 4.96, 34.82], [1.51, 3.68, 33.98], [5.31, 5.81, 33.51], [5.21, 2.85, 32.58], [3.47, 1.09, 32.57], [3.38, 4.46, 32.01], [1.56, 6.26, 31.97], [1.42, 2.2, 31.02], [5.06, 0.17, 30.58], [1.5, 4.89, 29.99], [3.98, 4.86, 29.53], [3.25, 1.39, 29.51], [5.07, 2.74, 29.07], [3.09, 6.4, 27.68]], "relaxed_positions_A": [[4.12, 5.76, 7.57], [3.24, 2.82, 7.64], [5.43, 0.72, 9.25], [2.69, 0.7, 9.18], [2.77, 2.65, 9.41], [4.16, 6.0, 9.43], [2.7, 4.6, 9.61], [5.44, 4.63, 9.62], [3.84, 2.45, 10.95], [1.38, 2.5, 10.95], [4.1, 6.28, 11.44], [1.27, 6.31, 11.51], [2.65, 4.17, 12.66], [5.44, 4.18, 12.6], [5.51, 6.12, 12.86], [1.39, 2.81, 12.88], [5.44, 1.42, 13.09], [2.66, 1.46, 13.17], [1.25, 5.94, 14.25], [4.03, 5.94, 14.26], [1.26, 3.15, 14.81], [4.01, 3.16, 14.82], [5.4, 0.99, 15.94], [2.65, 1.0, 15.94], [2.74, 2.95, 16.2], [4.12, 6.28, 16.2], [2.65, 4.9, 16.46], [5.4, 4.91, 16.46], [4.01, 2.74, 17.58], [1.26, 2.74, 17.59], [4.03, 6.61, 18.14], [1.25, 6.62, 18.15], [2.63, 4.44, 19.26], [5.41, 4.45, 19.27], [5.5, 6.4, 19.53], [1.35, 3.08, 19.53], [5.41, 1.7, 19.78], [2.63, 1.71, 19.79], [1.25, 6.19, 20.9], [4.03, 6.2, 20.91], [1.26, 3.41, 21.47], [4.01, 3.41, 21.48], [5.4, 1.23, 22.63], [2.66, 1.26, 22.58], [2.73, 3.2, 22.84], [4.12, 6.53, 22.85], [2.65, 5.15, 23.12], [5.4, 5.19, 23.16], [3.97, 3.03, 24.25], [1.27, 3.01, 24.22], [4.03, 0.22, 24.78], [1.37, 0.17, 25.16], [2.74, 4.79, 26.22], [5.35, 4.66, 26.06], [5.3, 6.64, 26.32], [1.38, 3.35, 26.18], [5.37, 1.96, 26.53], [2.71, 2.01, 26.53], [0.82, 6.49, 27.96], [1.38, 3.61, 28.14], [5.03, 2.71, 42.79], [3.32, 0.99, 42.45], [3.35, 4.32, 42.11], [1.56, 5.99, 42.2], [1.36, 2.48, 41.25], [5.32, 0.3, 40.76], [1.62, 4.91, 39.89], [4.23, 4.93, 39.91], [3.29, 1.58, 39.95], [5.24, 2.85, 39.06], [1.47, 0.72, 38.57], [1.57, 3.69, 37.66], [3.31, 5.44, 37.59], [3.4, 2.11, 37.13], [5.15, 0.36, 37.06], [5.24, 4.04, 36.15], [1.45, 6.19, 35.63], [5.12, 1.58, 34.8], [2.51, 1.58, 34.79], [3.39, 4.91, 34.79], [1.44, 3.63, 33.95], [5.23, 5.76, 33.47], [5.16, 2.76, 32.53], [3.41, 1.03, 32.52], [3.31, 4.37, 31.97], [1.52, 6.19, 31.97], [1.44, 2.24, 30.98], [5.08, 0.24, 30.55], [1.47, 4.89, 29.97], [3.99, 4.89, 29.53], [3.25, 1.45, 29.46], [5.08, 2.79, 28.99], [3.08, 6.44, 27.62]], "largest_force_eV_per_A": 0.062}, "notes_on_the_results": {"warnings": ["The slab of PtF₄ carries a field, by which its levels are put 0.60 eV lower at the interface than in its middle. The values are less sure for that.", "Alone, the slab of PtF₄ has states deep in its gap, as a face that isn't fully reconstructed does. Its bare levels, the dipole and the work may therefore be far from a real surface's, and so may the line-up where the crystals hardly bond.", "The joined cell has rearranged, moving an atom of Pd in Pd₇Se₄ by 2.0 Å, and another search could end elsewhere.", "Alone, the slab of Pd₇Se₄ has rearranged, moving an atom of Pd by 1.9 Å. Its bare levels are that slab's, and the work is measured against it."]}, "run_times": ["structure search with the learned potential PET-MAD and D3 (93 atoms): 392 s on 16 vCPUs (AMD EPYC).", "r²SCAN+rVV10 potentials and edges of a bulk crystal in our DFT code (10 atoms): 12 s on 16 vCPUs (AMD EPYC).", "HSE06 band edges of a bulk crystal in our DFT code (10 atoms): 19 s on 16 vCPUs (AMD EPYC).", "r²SCAN+rVV10 relaxation of a slab in our DFT code, 5 runs (33 to 93 atoms): 80 to 878 s each on 16 vCPUs (Intel Xeon).", "r²SCAN+rVV10 single point of a slab in our DFT code, 5 runs (33 to 93 atoms): 45 to 366 s each on 16 vCPUs (Intel Xeon)."]}